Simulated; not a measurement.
{"reaction": "SiHCl3 + TiCl4 → SiCl4 + TiHCl3", "what": "Exchange of ligands in the gas: H on Si changes places with Cl on the Ti of TiCl4.", "about": "One reaction of two uncharged molecules in the gas. The first is a precursor for atomic layer or chemical vapour deposition, a fragment of one or the product of its earlier exchanges, and the other a co-reactant, etchant, by-product or radical that it may meet. Such reactions run where doses overlap, and are only analogues of those on a surface. The reaction was listed by rule, so the same pair may react faster in another way, and its molecules may never have been made. Each is taken as a monomer, though some, such as BH3 and many of Al's, dimerise. Formulas show which atoms are joined, and no multiple bonds.", "method": {"program": "PySCF 2.15.1, in Gaussian basis sets with density fitting. Elements beyond Kr have scalar-relativistic core potentials, and lighter ones no relativity.", "search": "The learned potential OrbMol-v2 searched each molecule's shapes, conformers and spins. It sought the path from random guesses with the bonds half made, and by drawing the free molecules together, and followed each saddle down on both sides. Isomers of one complex are taken to interconvert freely.", "structures": "The lowest few forms of each molecule and the lowest path's saddles were relaxed in ωB97X-D3(BJ), in def2-TZVP with def2-SVP on C and H. So were that path's intermediates, and the reactants' complex and the deepest one where the potential binds them by over 34 kJ/mol, in one whole spin. That functional also gave the harmonic vibrations (by finite differences), the dipoles, the Mayer bond orders and the Hirshfeld charges, whose free atoms are spherical, spin-restricted Hartree–Fock ones.", "energies": "Single points on those structures in def2-TZVPD, with no counterpoise correction. ωB97M-V is the main method, and each molecule has the spin that is lowest in it. Open shells are unrestricted, and so is a singlet saddle, pair's complex or molecule with a partly filled d shell, where ωB97X-D3(BJ) finds that lower. Those states were tested for stability only in that functional, from which the others start. The d⁰ molecules of Cr, Ru and Os were tested too, unless a doubt says otherwise, but are taken as open shells only where all four functionals prefer that by 8 kJ/mol or more, since exact exchange favours it. Other singlet molecules are restricted and untested. r²SCAN has no exact exchange, and usually puts barriers too low. Spin–orbit coupling is left out, but for the levels of free O, OH and halogen atoms, which are from separate first-order PBE0 runs in our DFT code.", "CCSD(T)": "On restricted Hartree–Fock orbitals with a frozen core, in def2-TZVPP, plus MP2's change on going to def2-QZVPP. It isn't extrapolated to a complete basis. Transition metals' outer s and p shells, and the d shells of Ga to Br and In to I, are correlated in these valence bases with no counterpoise correction, which overbinds their saddles and complexes (by up to 26 kJ/mol, or 39%, in a few tests in MP2).", "thermal_terms": "Ideal gases at 1 bar, of rigid rotors with unscaled harmonic vibrations, each in one conformer. The entropy of modes under about 100 cm⁻¹ is damped by Grimme's formula. All the methods share these terms.", "rates": "Transition-state theory from the free reactants over each saddle, with Eckart's tunnelling. That is in series with their meeting, as hard spheres 5 Å across, and with the products' parting, by detailed balance with such a meeting (or for a single product, with its falling apart at kT/h). They're forward rates, in the limit of high pressure, with any complex in a steady state. An error of 10 kJ/mol changes one eightfold at 300 °C. The shared entropies' error can be tenfold too, and isn't in the spread."}, "known_errors": ["Against measurements on small molecules, ωB97M-V missed three of our five marks. Its reaction enthalpies are off by 7 kJ/mol on average (8%) in 27 cases with no transition metal, which passed, and by 20 (24%) in 14 with one, which missed. Its 16 rates of abstraction are off threefold on average, which passed. Its 12 other rates are off twentyfold, and their changes between like cases by 106%, which missed. The worst are its only two of transition metals: Ti(NMe2)4 with NH3 is ten million times too slow, for no known reason, and Fe(CO)4 with H2, which changes spin, 20,000 times too fast. Its 20 activation energies are off by 7 kJ/mol (42%), which missed. In that order CCSD(T), which lacks that Ti case, is off by 6%, 16%, elevenfold, eightfold and 21%. Four more cases have no calculated rate. Nearly all the rates are of silanes and germanes, and none is of Mo, W, Ru, Rh or Ir, nor of an exchange between centres, a silylation, an addition to an oxo or a transfer of O.", "In 47 random cases with a rate, most of them small, a separate search from other random starts gave one over ten times higher in 1 (2%), by 300,000 times, and over ten times lower in 2.", "DFT refines only the potential's lowest saddle for a stage, unless that fails. "], "molecules": {"SiHCl3": {"spin": "singlet", "reacting_bonds": ["Si–H 1.47 Å, order 0.94"], "charges_e": ["Si +0.35"], "dipole_D": 0.83, "symmetry_number": 3}, "TiCl4": {"spin": "singlet", "reacting_bonds": ["Ti–Cl 2.16 Å, order 1.20"], "dipole_D": 0.0, "symmetry_number": 12}, "SiCl4": {"spin": "singlet", "reacting_bonds": ["Si–Cl 2.02 Å, order 1.25"], "charges_e": ["Si +0.34"], "dipole_D": 0.01, "symmetry_number": 12}, "TiHCl3": {"spin": "singlet", "reacting_bonds": ["Ti–H 1.65 Å, order 0.97"], "dipole_D": 0.0, "symmetry_number": 3}}, "reaction_enthalpy_at_298_K_kJ_mol": {"ωB97M-V": 72.1, "PW6B95-D3(BJ)": 86.9, "PBE0-D3(BJ)": 87.5, "r²SCAN-D4": 97.6, "CCSD(T)": 88.1, "range": "25.5 kJ/mol, 30% of their mean size", "signs": "agree"}, "of_which_zero_point_kJ_mol": -5.3, "reaction_entropy_at_298_K_J_mol_K": 1.7, "ωB97M-V_reaction_free_energy_at_1_bar_kJ_mol": {"100 °C": 71.4, "200 °C": 71.1, "300 °C": 70.8, "400 °C": 70.3}, "paths": [{"whole_spin": "singlet", "tries": 240, "path": "The lowest found. A lower one may exist.", "stages": [{"saddle_between": "the reactants' complex and the products' complex, by descents in DFT", "imaginary_mode_cm-1": "78i", "enthalpy_over_the_free_reactants_at_298_K_kJ_mol": {"ωB97M-V": 125.9, "PW6B95-D3(BJ)": 115.6, "PBE0-D3(BJ)": 111.8, "r²SCAN-D4": 119.6, "CCSD(T)": 126.3, "range": "14.5 kJ/mol, 12% of their mean size", "signs": "agree"}, "of_which_zero_point_kJ_mol": 2.9, "entropy_at_298_K_J_mol_K": -164.8, "parting": ["Si–H 1.56 Å, order 0.55", "Ti–Cl 2.34 Å, order 0.72"], "forming": ["Si–Cl 2.33 Å, order 0.63", "Ti–H 1.84 Å, order 0.38"], "other_bonds_between_the_two": ["Si–Ti 3.07 Å, order 0.20"], "charge_on_the_first_reactants_atoms_e": -0.1, "structure_Å": "Cl 0.00 0.00 0.00; Si 1.88 0.77 -0.36; H 3.12 1.72 -0.35; Cl 3.07 -0.87 -0.23; Cl 1.54 1.51 -2.25; Ti 3.67 2.88 0.97; Cl 3.37 4.39 -0.53; Cl 5.55 1.85 0.75; Cl 1.77 1.76 1.74; Cl 3.84 3.96 2.85"}]}], "rates": {"°C": [100, 200, 300, 400], "log10_rate_constant_cm3_per_molecule_and_s": {"ωB97M-V": [-32.8, -29.0, -26.5, -24.7], "PW6B95-D3(BJ)": [-31.3, -27.8, -25.6, -23.9], "PBE0-D3(BJ)": [-30.8, -27.4, -25.2, -23.6], "r²SCAN-D4": [-31.9, -28.3, -25.9, -24.2], "CCSD(T)": [-32.8, -29.0, -26.5, -24.8], "range": [2.0, 1.6, 1.3, 1.2]}, "ωB97M-V_log10_chance_per_collision": [-23.2, -19.4, -17.0, -15.3], "ωB97M-V_limited_at_300_°C_by": "a saddle", "ωB97M-V_tunnelling_factor_at_the_highest_saddle": [1.0, 1.0, 1.0, 1.0]}, "run_times": ["search over shapes, conformers and spins, with the learned potential OrbMol-v2, 4 runs (5 atoms): 10 to 32 s each on 4 vCPUs (AMD EPYC, Intel Xeon).", "ωB97X-D3(BJ) relaxations and vibrations, and single points in four functionals, in PySCF, 4 runs (5 atoms): 83 to 186 s each on 8 vCPUs (AMD EPYC, Intel Xeon).", "search for a reaction's path, with the learned potential OrbMol-v2, 2 runs (10 atoms): 260 to 494 s each on 16 vCPUs (AMD EPYC).", "ωB97X-D3(BJ) saddle search and vibrations, and single points in four functionals, in PySCF (10 atoms): 3,512 s on 16 vCPUs (AMD EPYC).", "CCSD(T) in a triple-zeta basis, and MP2 in that and a quadruple-zeta one, in PySCF (10 atoms): 3,273 s on 32 vCPUs (AMD EPYC).", "CCSD(T) in a triple-zeta basis, and MP2 in that and a quadruple-zeta one, in PySCF (5 atoms): 143 s on 4 vCPUs (AMD EPYC).", "CCSD(T) in a triple-zeta basis, and MP2 in that and a quadruple-zeta one, in PySCF, 3 runs (5 atoms): 164 to 423 s each on 8 vCPUs (AMD EPYC, Intel Xeon)."]}